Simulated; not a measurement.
{"series": "Wet etching by F⁻, with no further water molecules: Si(OSiH₃)–OSiH₃, with OH or F on the centre", "what_changes": "the number of F groups on the centre", "about": "These values are gathered from the members' own records, and the series may have further members that aren't given here. A pair of members is compared in the methods that have both. The methods disagree on it if two put it in opposite orders, each by more than any stated margin, and it's otherwise too close to tell if one is within that margin. Signs are counted likewise. A percentage is null where the mean size is within the margin. Agreement between methods doesn't show that they're right.", "quantities": [{"quantity": "the free-energy barrier at 25 °C, in kJ/mol, as the largest rise from the separate reactants, their complex or an intermediate", "methods_and_checks": ["Each cluster is a free molecule, whose name gives the bond that breaks after a dash, or as atoms 1 and 2 of its SMILES, and one step's rate isn't a film's etch rate. The functionals' values are def2-TZVPD single points by PySCF 2.15.1, in SMD water unless another continuum is named, on B3LYP-D4's structures, which a learned potential proposed, and with B3LYP-D4's vibrations. Any CCSD(T) is Psi4 1.11's DLPNO, with MP2's correction to the basis limit and ωB97M-V's solvation. The separate reactants are the cluster alone, and the etchant with its waters, each at 1 mol/L but for water, which is pure. Every method's barrier is along the path whose top is the lowest found by ωB97M-V, though it may start from a minimum beside that path, and every method's highest free energy is on that same path, which needn't be the lowest by the other methods. These calculations missed their check against measurements. ωB97M-V's barriers are 13 kJ/mol (17%) off on average for molecules in water, and order 49 of 53 clearly different pairs rightly, but its differences are about as far off as the measured ones are large. Against films' etch rates it's 27 kJ/mol (30%) off for Si, Ge and their compounds, and 44 (54%) too low for metals' oxides. It orders only 24 of 35 clear pairs of films rightly, and wrongly makes nitride faster than silica in dilute HF, and Ge slower than Si in H₂O₂.", "The continuum alone hydrates a small ion too weakly, so with few waters the separate reactants lie too high, by tens of kJ/mol where there are none, and the levels above them are too low. The barrier can still be much higher, with so little water to carry a proton or hydrate the group that leaves."], "members": [{"member": "Si(OSiH₃)(OH)₂–OSiH₃", "note": "Associative.", "ωB97M-V": 43.1, "PBE0-D3(BJ)": 41.0, "r²SCAN-D4": 40.9, "LC-ωPBE-D3(BJ)": 46.3, "CCSD(T)": 43.7, "ωB97M-V in C-PCM": 39.8}, {"member": "Si(OSiH₃)F₂–OSiH₃", "note": "Associative. Its record lists a doubt.", "ωB97M-V": 121.6, "PBE0-D3(BJ)": 116.7, "r²SCAN-D4": 118.3, "LC-ωPBE-D3(BJ)": 124.0, "CCSD(T)": 115.6, "ωB97M-V in C-PCM": 138.9}], "agreement": {"margin": 4.0, "all methods": {"on_each_member's_sign": {"agree": 2, "disagree": 0}, "on_each_pair's_order": {"agree": 1, "disagree": 0}}, "PBE0-D3(BJ) against ωB97M-V": {"on_each_member's_sign": {"agree": 2, "disagree": 0}, "on_each_pair's_order": {"agree": 1, "disagree": 0}, "mean_difference": -3.5, "mean_absolute_difference_as_percent_of_the_mean_size": 4.3, "mean_absolute_difference_in_changes_between_members_as_percent_of_their_mean_size": 3.6}, "r²SCAN-D4 against ωB97M-V": {"on_each_member's_sign": {"agree": 2, "disagree": 0}, "on_each_pair's_order": {"agree": 1, "disagree": 0}, "mean_difference": -2.75, "mean_absolute_difference_as_percent_of_the_mean_size": 3.3, "mean_absolute_difference_in_changes_between_members_as_percent_of_their_mean_size": 1.4}, "LC-ωPBE-D3(BJ) against ωB97M-V": {"on_each_member's_sign": {"agree": 2, "disagree": 0}, "on_each_pair's_order": {"agree": 1, "disagree": 0}, "mean_difference": 2.8, "mean_absolute_difference_as_percent_of_the_mean_size": 3.4, "mean_absolute_difference_in_changes_between_members_as_percent_of_their_mean_size": 1.0}, "CCSD(T) against ωB97M-V": {"on_each_member's_sign": {"agree": 2, "disagree": 0}, "on_each_pair's_order": {"agree": 1, "disagree": 0}, "mean_difference": -2.7, "mean_absolute_difference_as_percent_of_the_mean_size": 4.0, "mean_absolute_difference_in_changes_between_members_as_percent_of_their_mean_size": 8.4}, "ωB97M-V in C-PCM against ωB97M-V": {"on_each_member's_sign": {"agree": 2, "disagree": 0}, "on_each_pair's_order": {"agree": 1, "disagree": 0}, "mean_difference": 7.0, "mean_absolute_difference_as_percent_of_the_mean_size": 12.5, "mean_absolute_difference_in_changes_between_members_as_percent_of_their_mean_size": 26.2}}}, {"quantity": "the path's highest free energy above the separate reactants at 25 °C, in kJ/mol", "methods_and_checks": ["Each cluster is a free molecule, whose name gives the bond that breaks after a dash, or as atoms 1 and 2 of its SMILES, and one step's rate isn't a film's etch rate. The functionals' values are def2-TZVPD single points by PySCF 2.15.1, in SMD water unless another continuum is named, on B3LYP-D4's structures, which a learned potential proposed, and with B3LYP-D4's vibrations. Any CCSD(T) is Psi4 1.11's DLPNO, with MP2's correction to the basis limit and ωB97M-V's solvation. The separate reactants are the cluster alone, and the etchant with its waters, each at 1 mol/L but for water, which is pure. Every method's barrier is along the path whose top is the lowest found by ωB97M-V, though it may start from a minimum beside that path, and every method's highest free energy is on that same path, which needn't be the lowest by the other methods. These calculations missed their check against measurements. ωB97M-V's barriers are 13 kJ/mol (17%) off on average for molecules in water, and order 49 of 53 clearly different pairs rightly, but its differences are about as far off as the measured ones are large. Against films' etch rates it's 27 kJ/mol (30%) off for Si, Ge and their compounds, and 44 (54%) too low for metals' oxides. It orders only 24 of 35 clear pairs of films rightly, and wrongly makes nitride faster than silica in dilute HF, and Ge slower than Si in H₂O₂.", "The continuum alone hydrates a small ion too weakly, so with few waters the separate reactants lie too high, by tens of kJ/mol where there are none, and the levels above them are too low. The barrier can still be much higher, with so little water to carry a proton or hydrate the group that leaves."], "members": [{"member": "Si(OSiH₃)(OH)₂–OSiH₃", "ωB97M-V": -10.2, "PBE0-D3(BJ)": -6.9, "r²SCAN-D4": -20.2, "LC-ωPBE-D3(BJ)": 3.2, "CCSD(T)": -11.8, "ωB97M-V in C-PCM": -9.5}, {"member": "Si(OSiH₃)F₂–OSiH₃", "ωB97M-V": 30.4, "PBE0-D3(BJ)": 32.0, "r²SCAN-D4": 20.2, "LC-ωPBE-D3(BJ)": 42.3, "CCSD(T)": 26.8, "ωB97M-V in C-PCM": 50.4}], "agreement": {"margin": 4.0, "all methods": {"on_each_member's_sign": {"agree": 1, "disagree": 0, "too_close_to_tell": 1}, "on_each_pair's_order": {"agree": 1, "disagree": 0}}, "PBE0-D3(BJ) against ωB97M-V": {"on_each_member's_sign": {"agree": 2, "disagree": 0}, "on_each_pair's_order": {"agree": 1, "disagree": 0}, "mean_difference": 2.45, "mean_absolute_difference_as_percent_of_the_mean_size": 12.1, "mean_absolute_difference_in_changes_between_members_as_percent_of_their_mean_size": 4.2}, "r²SCAN-D4 against ωB97M-V": {"on_each_member's_sign": {"agree": 2, "disagree": 0}, "on_each_pair's_order": {"agree": 1, "disagree": 0}, "mean_difference": -10.1, "mean_absolute_difference_as_percent_of_the_mean_size": 49.8, "mean_absolute_difference_in_changes_between_members_as_percent_of_their_mean_size": 0.5}, "LC-ωPBE-D3(BJ) against ωB97M-V": {"on_each_member's_sign": {"agree": 1, "disagree": 0, "too_close_to_tell": 1}, "on_each_pair's_order": {"agree": 1, "disagree": 0}, "mean_difference": 12.6, "mean_absolute_difference_as_percent_of_the_mean_size": 62.3, "mean_absolute_difference_in_changes_between_members_as_percent_of_their_mean_size": 3.7}, "CCSD(T) against ωB97M-V": {"on_each_member's_sign": {"agree": 2, "disagree": 0}, "on_each_pair's_order": {"agree": 1, "disagree": 0}, "mean_difference": -2.6, "mean_absolute_difference_as_percent_of_the_mean_size": 12.8, "mean_absolute_difference_in_changes_between_members_as_percent_of_their_mean_size": 4.9}, "ωB97M-V in C-PCM against ωB97M-V": {"on_each_member's_sign": {"agree": 2, "disagree": 0}, "on_each_pair's_order": {"agree": 1, "disagree": 0}, "mean_difference": 10.3, "mean_absolute_difference_as_percent_of_the_mean_size": 51.0, "mean_absolute_difference_in_changes_between_members_as_percent_of_their_mean_size": 47.5}}}]}